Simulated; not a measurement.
{"series": "Adsorption of compounds of S on Si(100)-(2×1), with one OH and one H on each dimer, and every OH on the same side of the row", "what_changes": "the ligands", "about": "These values are gathered from the members' own records, and the series may have further members that aren't given here. A pair of members is compared in the methods that have both. The methods disagree on it if two put it in opposite orders, each by more than any stated margin, and it's otherwise too close to tell if one is within that margin. Signs are counted likewise. A percentage is null where the mean size is within the margin. Agreement between methods doesn't show that they're right.", "quantities": [{"quantity": "adsorption energy, in eV", "methods_and_checks": ["Plane-wave PAW DFT, with one adsorbate in a periodic slab's cell. A learned potential proposed the poses, r²SCAN+rVV10 relaxed the best, and the other functionals took its lowest structure, which they relaxed again on metals and left as it was elsewhere, so another form may be lower in them. Each value is for the lowest structure found in which the adsorbate stays whole, counted from the clean slab and the free adsorbate, and is negative for binding. A member that reacted in every start, or in effect in its lowest structure, is missing. Reactions weren't searched for and no barrier was calculated, so a member with no remark on a lower product may be only metastable too. Members can also differ in their cell, as each one's coverage shows, and unlike surfaces in their slab's thickness and in how fully they're ended."], "members": [{"member": "SOCl2", "note": "0.8 per nm²; hydrogen-bonded; counted from a metastable form of the clean slab; the search also met a lower product of a reaction, at -2.73 eV in r²SCAN+rVV10; its class is unchecked against measurements", "r²SCAN+rVV10": -0.53, "rev-vdW-DF2": -0.49, "RPBE-D3": -0.42, "HSE06-D3": -0.59, "ωB97M-V": -0.58}, {"member": "SF4", "note": "0.8 per nm²; hydrogen-bonded; counted from a metastable form of the clean slab; the search also met a lower product of a reaction, at -2.28 eV in r²SCAN+rVV10; its class is unchecked against measurements", "r²SCAN+rVV10": -0.52, "rev-vdW-DF2": -0.48, "RPBE-D3": -0.37, "HSE06-D3": -0.44, "ωB97M-V": -0.47}, {"member": "SF6", "note": "0.8 per nm²; no bond to the surface; counted from a metastable form of the clean slab; the search also met a lower product of a reaction, at -3.87 eV in r²SCAN+rVV10; its class is unchecked against measurements", "r²SCAN+rVV10": -0.26, "rev-vdW-DF2": -0.19, "RPBE-D3": -0.17, "HSE06-D3": -0.22, "ωB97M-V": -0.26}], "agreement": {"margin": 0.05, "all methods": {"on_each_member's_sign": {"agree": 3, "disagree": 0}, "on_each_pair's_order": {"agree": 2, "disagree": 0, "too_close_to_tell": 1}}, "rev-vdW-DF2 against r²SCAN+rVV10": {"on_each_member's_sign": {"agree": 3, "disagree": 0}, "on_each_pair's_order": {"agree": 2, "disagree": 0, "too_close_to_tell": 1}, "mean_difference": 0.05, "mean_absolute_difference_as_percent_of_the_mean_size": 11.5, "mean_absolute_difference_in_changes_between_members_as_percent_of_their_mean_size": 11.1}, "RPBE-D3 against r²SCAN+rVV10": {"on_each_member's_sign": {"agree": 3, "disagree": 0}, "on_each_pair's_order": {"agree": 2, "disagree": 0, "too_close_to_tell": 1}, "mean_difference": 0.117, "mean_absolute_difference_as_percent_of_the_mean_size": 26.7, "mean_absolute_difference_in_changes_between_members_as_percent_of_their_mean_size": 22.2}, "HSE06-D3 against r²SCAN+rVV10": {"on_each_member's_sign": {"agree": 3, "disagree": 0}, "on_each_pair's_order": {"agree": 2, "disagree": 0, "too_close_to_tell": 1}, "mean_difference": 0.02, "mean_absolute_difference_as_percent_of_the_mean_size": 13.7, "mean_absolute_difference_in_changes_between_members_as_percent_of_their_mean_size": 51.9}, "ωB97M-V against r²SCAN+rVV10": {"on_each_member's_sign": {"agree": 3, "disagree": 0}, "on_each_pair's_order": {"agree": 2, "disagree": 0, "too_close_to_tell": 1}, "mean_difference": 0.0, "mean_absolute_difference_as_percent_of_the_mean_size": 7.6, "mean_absolute_difference_in_changes_between_members_as_percent_of_their_mean_size": 37.0}}}]}